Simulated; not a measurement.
{"series": "Reactions with HCOOH in the gas: protolysis, by its H–HCOO, at a precursor's H", "what_changes": "the precursor, which may be a fragment of one or the product of its earlier exchanges, and may never have been made", "about": "These values are gathered from the members' own records, and the series may have further members that aren't given here. A pair of members is compared in the methods that have both. The methods disagree on it if two put it in opposite orders, each by more than any stated margin, and it's otherwise too close to tell if one is within that margin. Signs are counted likewise. A percentage is null where the mean size is within the margin. Agreement between methods doesn't show that they're right.", "quantities": [{"quantity": "the reaction's enthalpy at 298 K, in kJ/mol", "methods_and_checks": ["Single points in def2-TZVPD in PySCF, on ωB97X-D3(BJ) structures (or in a few cases ωB97X-V's) that the learned potential OrbMol-v2 proposed, with harmonic thermal terms. Each is one reaction of free molecules in the gas, which was listed by rule, and the pair may react faster in another way. Against measurements on small molecules, ωB97M-V missed three of our five marks. Its reaction enthalpies are off by 7 kJ/mol on average (8%) in 27 cases with no transition metal, which passed, and by 20 (24%) in 14 with one, which missed. Its 16 rates of abstraction are off threefold on average, which passed. Its 12 other rates are off twentyfold, and their changes between like cases by 106%, which missed. The worst are its only two of transition metals: Ti(NMe2)4 with NH3 is ten million times too slow, for no known reason, and Fe(CO)4 with H2, which changes spin, 20,000 times too fast. Its 20 activation energies are off by 7 kJ/mol (42%), which missed. In that order CCSD(T), which lacks that Ti case, is off by 6%, 16%, elevenfold, eightfold and 21%. Four more cases have no calculated rate. Nearly all the rates are of silanes and germanes, and none is of Mo, W, Ru, Rh or Ir, nor of an exchange between centres, a silylation, an addition to an oxo or a transfer of O."], "members": [{"member": "AlH(CH3)2 + HCOOH → Al(HCOO)(CH3)2 + H2", "note": "Its own record has doubts.", "ωB97M-V": -200.1, "PW6B95-D3(BJ)": -201.9, "PBE0-D3(BJ)": -193.3, "r²SCAN-D4": -208.7}, {"member": "GeH4 + HCOOH → GeH3OCHO + H2", "ωB97M-V": -24.3, "PW6B95-D3(BJ)": -24.9, "PBE0-D3(BJ)": -17.8, "r²SCAN-D4": -27.4}, {"member": "IrH(CO)4 + HCOOH → Ir(HCOO)(CO)4 + H2", "ωB97M-V": 56.7, "PW6B95-D3(BJ)": 52.5, "PBE0-D3(BJ)": 62.9, "r²SCAN-D4": 44.6}, {"member": "MoH2(EtCp)2 + HCOOH → MoH(EtCp)2(HCOO) + H2 (EtCp is ethylcyclopentadienyl, C7H9)", "ωB97M-V": -25.3, "PW6B95-D3(BJ)": -29.4, "PBE0-D3(BJ)": -14.7, "r²SCAN-D4": -35.0}, {"member": "MoH2Cp2 + HCOOH → MoH(HCOO)Cp2 + H2 (Cp is cyclopentadienyl, C5H5)", "ωB97M-V": -16.6, "PW6B95-D3(BJ)": -20.1, "PBE0-D3(BJ)": -7.0, "r²SCAN-D4": -26.1}, {"member": "MoHCp(CO)3 + HCOOH → Mo(HCOO)Cp(CO)3 + H2 (Cp is cyclopentadienyl, C5H5)", "ωB97M-V": 12.8, "PW6B95-D3(BJ)": 13.1, "PBE0-D3(BJ)": 31.9, "r²SCAN-D4": 12.5}, {"member": "NbH3Cp2 + HCOOH → NbH2(HCOO)Cp2 + H2 (Cp is cyclopentadienyl, C5H5)", "ωB97M-V": -43.7, "PW6B95-D3(BJ)": -48.7, "PBE0-D3(BJ)": -34.0, "r²SCAN-D4": -51.5}, {"member": "RhH(CO)4 + HCOOH → Rh(HCOO)(CO)4 + H2", "ωB97M-V": 48.0, "PW6B95-D3(BJ)": 45.4, "PBE0-D3(BJ)": 61.6, "r²SCAN-D4": 46.2}, {"member": "SiH(CH3)3 + HCOOH → Si(CH3)3(OCHO) + H2", "ωB97M-V": -99.2, "PW6B95-D3(BJ)": -96.9, "PBE0-D3(BJ)": -90.0, "r²SCAN-D4": -101.6}, {"member": "SiH(N(CH3)2)3 + HCOOH → Si(N(CH3)2)3(OCHO) + H2", "ωB97M-V": -108.2, "PW6B95-D3(BJ)": -106.4, "PBE0-D3(BJ)": -97.8, "r²SCAN-D4": -110.4}, {"member": "SiH2Cl2 + HCOOH → SiHCl2OCHO + H2", "ωB97M-V": -80.3, "PW6B95-D3(BJ)": -77.9, "PBE0-D3(BJ)": -70.7, "r²SCAN-D4": -83.2}, {"member": "SiH2I2 + HCOOH → SiHI2OCHO + H2", "ωB97M-V": -71.1, "PW6B95-D3(BJ)": -69.9, "PBE0-D3(BJ)": -61.4, "r²SCAN-D4": -73.4}, {"member": "SiH3N(CH3)2 + HCOOH → SiH2(N(CH3)2)(OCHO) + H2", "ωB97M-V": -101.3, "PW6B95-D3(BJ)": -100.3, "PBE0-D3(BJ)": -91.9, "r²SCAN-D4": -103.0}, {"member": "SiHCl3 + HCOOH → SiCl3OCHO + H2", "ωB97M-V": -74.5, "PW6B95-D3(BJ)": -71.5, "PBE0-D3(BJ)": -64.3, "r²SCAN-D4": -77.2}, {"member": "TaH3Cp2 + HCOOH → TaH2(HCOO)Cp2 + H2 (Cp is cyclopentadienyl, C5H5)", "ωB97M-V": -54.1, "PW6B95-D3(BJ)": -57.7, "PBE0-D3(BJ)": -42.6, "r²SCAN-D4": -59.1}, {"member": "WH2Cp2 + HCOOH → WH(HCOO)Cp2 + H2 (Cp is cyclopentadienyl, C5H5)", "ωB97M-V": -23.8, "PW6B95-D3(BJ)": -25.7, "PBE0-D3(BJ)": -13.4, "r²SCAN-D4": -31.0}], "agreement": {"margin": 4.0, "all methods": {"on_each_member's_sign": {"agree": 16, "disagree": 0}, "on_each_pair's_order": {"agree": 113, "disagree": 0, "too_close_to_tell": 7}}, "PW6B95-D3(BJ) against ωB97M-V": {"on_each_member's_sign": {"agree": 16, "disagree": 0}, "on_each_pair's_order": {"agree": 115, "disagree": 0, "too_close_to_tell": 5}, "mean_difference": -0.956, "mean_absolute_difference_as_percent_of_the_mean_size": 3.8, "mean_absolute_difference_in_changes_between_members_as_percent_of_their_mean_size": 4.4}, "PBE0-D3(BJ) against ωB97M-V": {"on_each_member's_sign": {"agree": 16, "disagree": 0}, "on_each_pair's_order": {"agree": 114, "disagree": 0, "too_close_to_tell": 6}, "mean_difference": 10.2, "mean_absolute_difference_as_percent_of_the_mean_size": 15.6, "mean_absolute_difference_in_changes_between_members_as_percent_of_their_mean_size": 4.2}, "r²SCAN-D4 against ωB97M-V": {"on_each_member's_sign": {"agree": 16, "disagree": 0}, "on_each_pair's_order": {"agree": 113, "disagree": 0, "too_close_to_tell": 7}, "mean_difference": -4.96, "mean_absolute_difference_as_percent_of_the_mean_size": 7.6, "mean_absolute_difference_in_changes_between_members_as_percent_of_their_mean_size": 5.7}}}, {"quantity": "the enthalpy of the fastest path's highest saddle over the free reactants at 298 K, in kJ/mol", "methods_and_checks": ["Single points in def2-TZVPD in PySCF, on ωB97X-D3(BJ) structures (or in a few cases ωB97X-V's) that the learned potential OrbMol-v2 proposed, with harmonic thermal terms. Each is one reaction of free molecules in the gas, which was listed by rule, and the pair may react faster in another way. Against measurements on small molecules, ωB97M-V missed three of our five marks. Its reaction enthalpies are off by 7 kJ/mol on average (8%) in 27 cases with no transition metal, which passed, and by 20 (24%) in 14 with one, which missed. Its 16 rates of abstraction are off threefold on average, which passed. Its 12 other rates are off twentyfold, and their changes between like cases by 106%, which missed. The worst are its only two of transition metals: Ti(NMe2)4 with NH3 is ten million times too slow, for no known reason, and Fe(CO)4 with H2, which changes spin, 20,000 times too fast. Its 20 activation energies are off by 7 kJ/mol (42%), which missed. In that order CCSD(T), which lacks that Ti case, is off by 6%, 16%, elevenfold, eightfold and 21%. Four more cases have no calculated rate. Nearly all the rates are of silanes and germanes, and none is of Mo, W, Ru, Rh or Ir, nor of an exchange between centres, a silylation, an addition to an oxo or a transfer of O."], "members": [{"member": "AlH(CH3)2 + HCOOH → Al(HCOO)(CH3)2 + H2", "note": "Its own record has doubts.", "ωB97M-V": -106.6, "PW6B95-D3(BJ)": -109.3, "PBE0-D3(BJ)": -117.3, "r²SCAN-D4": -129.4}, {"member": "GeH4 + HCOOH → GeH3OCHO + H2", "ωB97M-V": 153.7, "PW6B95-D3(BJ)": 149.1, "PBE0-D3(BJ)": 141.0, "r²SCAN-D4": 132.1}, {"member": "MoH2(EtCp)2 + HCOOH → MoH(EtCp)2(HCOO) + H2 (EtCp is ethylcyclopentadienyl, C7H9)", "ωB97M-V": 131.8, "PW6B95-D3(BJ)": 122.1, "PBE0-D3(BJ)": 134.7, "r²SCAN-D4": 120.3}, {"member": "MoH2Cp2 + HCOOH → MoH(HCOO)Cp2 + H2 (Cp is cyclopentadienyl, C5H5)", "ωB97M-V": 133.8, "PW6B95-D3(BJ)": 126.4, "PBE0-D3(BJ)": 137.9, "r²SCAN-D4": 124.1}, {"member": "MoHCp(CO)3 + HCOOH → Mo(HCOO)Cp(CO)3 + H2 (Cp is cyclopentadienyl, C5H5)", "ωB97M-V": 162.9, "PW6B95-D3(BJ)": 159.6, "PBE0-D3(BJ)": 174.4, "r²SCAN-D4": 160.1}, {"member": "NbH3Cp2 + HCOOH → NbH2(HCOO)Cp2 + H2 (Cp is cyclopentadienyl, C5H5)", "ωB97M-V": 89.4, "PW6B95-D3(BJ)": 81.3, "PBE0-D3(BJ)": 91.1, "r²SCAN-D4": 80.8}, {"member": "SiH(CH3)3 + HCOOH → Si(CH3)3(OCHO) + H2", "ωB97M-V": 112.4, "PW6B95-D3(BJ)": 110.7, "PBE0-D3(BJ)": 103.5, "r²SCAN-D4": 92.3}, {"member": "SiH(N(CH3)2)3 + HCOOH → Si(N(CH3)2)3(OCHO) + H2", "ωB97M-V": 105.2, "PW6B95-D3(BJ)": 102.1, "PBE0-D3(BJ)": 98.2, "r²SCAN-D4": 88.1}, {"member": "SiH2Cl2 + HCOOH → SiHCl2OCHO + H2", "ωB97M-V": 89.6, "PW6B95-D3(BJ)": 86.3, "PBE0-D3(BJ)": 75.8, "r²SCAN-D4": 67.6}, {"member": "SiH2I2 + HCOOH → SiHI2OCHO + H2", "ωB97M-V": 90.3, "PW6B95-D3(BJ)": 85.4, "PBE0-D3(BJ)": 74.4, "r²SCAN-D4": 65.5}, {"member": "SiH3N(CH3)2 + HCOOH → SiH2(N(CH3)2)(OCHO) + H2", "ωB97M-V": 82.7, "PW6B95-D3(BJ)": 78.3, "PBE0-D3(BJ)": 70.4, "r²SCAN-D4": 59.4}, {"member": "SiHCl3 + HCOOH → SiCl3OCHO + H2", "ωB97M-V": 97.3, "PW6B95-D3(BJ)": 95.2, "PBE0-D3(BJ)": 85.3, "r²SCAN-D4": 78.3}, {"member": "TaH3Cp2 + HCOOH → TaH2(HCOO)Cp2 + H2 (Cp is cyclopentadienyl, C5H5)", "ωB97M-V": 92.5, "PW6B95-D3(BJ)": 77.7, "PBE0-D3(BJ)": 88.8, "r²SCAN-D4": 72.4}, {"member": "WH2Cp2 + HCOOH → WH(HCOO)Cp2 + H2 (Cp is cyclopentadienyl, C5H5)", "ωB97M-V": 144.7, "PW6B95-D3(BJ)": 138.6, "PBE0-D3(BJ)": 148.3, "r²SCAN-D4": 135.2}], "agreement": {"margin": 4.0, "all methods": {"on_each_member's_sign": {"agree": 14, "disagree": 0}, "on_each_pair's_order": {"agree": 77, "disagree": 6, "too_close_to_tell": 8}}, "PW6B95-D3(BJ) against ωB97M-V": {"on_each_member's_sign": {"agree": 14, "disagree": 0}, "on_each_pair's_order": {"agree": 82, "disagree": 0, "too_close_to_tell": 9}, "mean_difference": -5.44, "mean_absolute_difference_as_percent_of_the_mean_size": 4.8, "mean_absolute_difference_in_changes_between_members_as_percent_of_their_mean_size": 6.6}, "PBE0-D3(BJ) against ωB97M-V": {"on_each_member's_sign": {"agree": 14, "disagree": 0}, "on_each_pair's_order": {"agree": 79, "disagree": 2, "too_close_to_tell": 10}, "mean_difference": -5.23, "mean_absolute_difference_as_percent_of_the_mean_size": 7.6, "mean_absolute_difference_in_changes_between_members_as_percent_of_their_mean_size": 16.7}, "r²SCAN-D4 against ωB97M-V": {"on_each_member's_sign": {"agree": 14, "disagree": 0}, "on_each_pair's_order": {"agree": 82, "disagree": 0, "too_close_to_tell": 9}, "mean_difference": -16.6, "mean_absolute_difference_as_percent_of_the_mean_size": 14.6, "mean_absolute_difference_in_changes_between_members_as_percent_of_their_mean_size": 13.3}}}]}